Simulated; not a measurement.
{"material": "P6₃/mmc Zn(0001) on P-31m CaSb₂O₆(10-11)", "family": "metals on semiconductors and insulators", "design": {"substrate": "CaSb2O6", "film": "Zn", "fit": 1}, "method": "One abrupt interface between two stoichiometric slabs in vacuum, at 0 K, with the film strained to the substrate. Indices are on the axes of each space group's standard setting. Each crystal was relaxed beforehand in r²SCAN+rVV10 in VASP. The learned potential PET-MAD ranked its faces and endings, and with D3 chose the arrangement, and but for magnetic metals and some other magnets set the film's thinning and inner displacements and each slab's far face, which DFT holds as they are. r²SCAN+rVV10 in our DFT code (PAW, 480 eV, dipole correction) relaxed up to 6 Å on each side of the interface, and the same atoms of each slab alone, for up to three pairs of endings. The values are those of the pair with the highest work of separation less the cost of its two cuts, which is the potential's less what the bare slabs gain in DFT. Band edges are those of the unstrained bulk crystals in HSE06, plus any spin–orbit shift from r²SCAN in VASP, lined up by the atoms' potentials in each slab's middle, and followed to the interface along any field there.", "check_against_measurements": {"summary": "The barriers were compared with published measurements on 249 pairs, whatever face was measured and with a pair's two barriers related by its measured gap, and were 0.45 eV off for electrons and 0.53 for holes (root mean square), with the largest misses on wide gaps. Their differences between two substrates under one metal beat predicting none, though for electrons only narrowly without the gaps of over 5 eV, but those between two metals on one substrate didn't: they were 0.44 eV off against 0.38, though 70% of those measured at 0.2 eV or more had the right sign. The works were compared with those of 62 pairs, mostly from liquid drops on ceramics or glass and then raised by 28% (the median by which the solid metals' calculated surface energies exceed their liquids' measured surface tensions), and were 0.76 J/m² too high on average, most of all on nitrides, SiC and diamond, and their differences were worse than predicting none (1.04 against 0.54 J/m²). The dipole is unchecked. Where two metals' barriers were calculated to differ by 0.65 eV or more, the measured difference was typically a third of that, so a ranking of metals is the calculation's, and may not hold in real contacts. The 25 electron barriers that were calculated at 0.6 eV or less, with 1.5 eV or more for holes, were 0.5 eV too low on average. About a fifth of the library was added after this comparison: most of its magnets, ordered alloys and semimetals, every crystal of over 24 atoms, and those with Pr, Nd or a noble gas. Eleven electron barriers with those metals, seven of them Cr's, were then 0.77 eV off, or 0.43 without Cr on BN, which was 2.2 eV too low. Three more were stopped unfinished.", "properties": {"electron barrier": {"bar": "missed, with an error in a change of substrate of 0.63 eV, against a bar of 0.40 and 1.31 for predicting no change", "least_change_taken_as_resolved": "0.65 eV"}, "hole barrier": {"bar": "missed, with an error in a change of substrate of 0.80 eV, against a bar of 0.40 and 1.71 for predicting no change", "least_change_taken_as_resolved": "0.8 eV"}}, "failed": {"a barrier's change between two metals on one substrate": "an error of 0.44 eV, against a bar of 0.40 and 0.38 for predicting no change", "work of separation": "an error in a change of 1.04 J/m², against a bar of 0.45 and 0.54 for predicting no change"}}, "warnings": ["Nothing tests how far the two crystals would react in time, or whether this interface could be grown. Other faces, endings or oxygen contents can give very different values."], "caution": "Some of these results are doubtful; see the notes after them.", "substrate": {"formula": "CaSb2O6", "space_group": "P-31m", "lattice_lengths_A": [5.253, 5.253, 4.989], "face": "(10-11)", "cells_in_the_ending": 1, "outer_planes_before_relaxing": "O₂, SbO at 0.8 Å, CaO at 1.3 Å, Sb at 1.7 Å", "on_the_relaxed_bare_face": "each element's outermost atom lies at a depth of 0.0 Å for O, 0.7 Å for Sb and 1.1 Å for Ca", "hse06_gap_eV": 4.8, "r2scan_rvv10_gap_without_spin_orbit_coupling_eV": 3.64, "spin_orbit_coupling_included": true, "bare_ionisation_energy_eV": 8.9, "bare_electron_affinity_eV": 4.1}, "film": {"formula": "Zn", "space_group": "P6_3/mmc", "lattice_lengths_A": [2.628, 2.628, 4.727], "face": "(0001)", "cells_in_the_ending": 1, "outer_planes_before_relaxing": "Zn, Zn at 2.4 Å", "note": "The lattice lengths are the unstrained crystal's, and the bare levels the strained film's.", "bare_work_function_eV": 4.3}, "fit": "12 cells of Zn(0001) on 2 of CaSb₂O₆(10-11), with [11-20] along [1-210], in 70.9 Å² and 168 atoms; the film is strained by −0.1% and −1.1% in the plane and +1.7% along its normal", "values": {"electron_barrier_eV": 1.09, "hole_barrier_eV": 3.71, "work_of_separation_J_per_m2": 0.9, "shortest_distance_across_A": 1.92, "interface_dipole_eV": -0.89}, "standard_errors": {}, "definitions": {"electron_barrier_eV": "The substrate's conduction edge less the Fermi level.", "hole_barrier_eV": "The Fermi level less the substrate's valence edge.", "work_of_separation_J_per_m2": "The energy to part the interface into two relaxed slabs, with the film still strained.", "shortest_distance_across_A": "The shortest distance between an atom of the substrate and one of the film.", "interface_dipole_eV": "How far joining raises the film's levels against the substrate's, from where a common vacuum level puts them."}, "search": ["the learned potential PET-MAD, with D3's dispersion, relaxed 32 placings, and has a work of separation of 1.19 J/m² for this one", "CaSb₂O₆ ends, before relaxing and in one cell of its face, in O₂, SbO at 0.8 Å, CaO at 1.3 Å, Sb at 1.7 Å", "Zn ends, before relaxing and in one cell of its face, in Zn, Zn at 2.4 Å"], "other_endings": [], "bonding": "shortest distance across 1.92 Å (Zn–O, the film's atom first); contacts within 1.17 times their covalent radii and 0.7 Å of both atoms' shortest: Zn–O 8.5 per nm² at 1.92–2.12 Å, Zn–Sb 2.8 per nm² at 2.72–2.84 Å", "structure": {"cell_A": [[5.253, 0.0, 0.0], [0.0, 13.504, 0.0], [0.0, 0.0, 44.8]], "symbols": "O O Sb O Ca O Sb O O O O Sb O Ca O Sb O O O O Sb O Ca O Sb O O O O Sb O Ca O Sb O O O O Sb O Ca O Sb O O O O Sb O Ca O Sb O O O O Sb O Ca O Sb O O O O Sb O Ca O Sb O O O O Sb O Ca O Sb O O O O Sb O Ca O Sb O O O O Sb O Ca O Sb O O O O Sb O Ca O Sb O O Zn Zn Zn Zn Zn Zn Zn Zn Zn Zn Zn Zn Zn Zn Zn Zn Zn Zn Zn Zn Zn Zn Zn Zn Zn Zn Zn Zn Zn Zn Zn Zn Zn Zn Zn Zn Zn Zn Zn Zn Zn Zn Zn Zn Zn Zn Zn Zn Zn Zn Zn Zn Zn Zn Zn Zn Zn Zn Zn Zn", "substrate_atoms": 108, "positions_from_the_learned_potential_A": [[3.7, 1.98, 6.92], [1.98, 5.96, 7.06], [5.18, 0.88, 7.65], [0.95, 2.65, 7.68], [0.15, 4.92, 8.05], [1.72, 0.29, 8.29], [2.63, 2.08, 8.56], [3.33, 3.91, 8.99], [4.25, 1.15, 9.35], [0.97, 5.02, 10.23], [1.9, 2.29, 10.42], [2.63, 4.1, 10.84], [3.59, 5.83, 11.13], [0.01, 1.25, 11.45], [4.29, 3.4, 11.71], [0.0, 5.13, 11.98], [3.32, 0.21, 12.36], [1.66, 4.22, 12.6], [0.97, 1.33, 13.6], [4.56, 5.35, 13.83], [2.63, 0.42, 14.22], [3.59, 2.14, 14.49], [2.63, 4.31, 14.78], [1.66, 6.47, 15.07], [0.0, 1.44, 15.34], [0.69, 3.27, 15.72], [1.66, 0.53, 15.96], [3.59, 4.4, 16.96], [4.56, 1.66, 17.2], [5.25, 3.49, 17.58], [0.97, 5.21, 17.85], [2.63, 0.62, 18.14], [1.66, 2.79, 18.43], [2.63, 4.51, 18.7], [3.32, 6.34, 19.09], [4.29, 3.6, 19.32], [3.59, 0.71, 20.32], [1.93, 4.72, 20.56], [2.63, 6.55, 20.92], [0.94, 1.52, 21.25], [0.02, 3.7, 21.56], [4.27, 5.87, 21.83], [2.62, 0.82, 22.05], [3.33, 2.63, 22.46], [1.64, 6.64, 22.66], [1.01, 3.72, 23.86], [2.0, 0.95, 23.93], [2.7, 2.8, 24.35], [3.64, 4.52, 24.65], [0.01, 13.47, 24.63], [4.35, 2.04, 25.13], [0.05, 3.87, 25.65], [0.88, 5.69, 25.87], [1.77, 2.71, 26.11], [1.07, 8.73, 6.92], [4.61, 12.71, 7.06], [2.56, 7.63, 7.65], [3.57, 9.4, 7.68], [2.78, 11.68, 8.05], [4.35, 7.04, 8.29], [0.01, 8.83, 8.56], [0.7, 10.66, 8.99], [1.62, 7.9, 9.35], [3.59, 11.77, 10.23], [4.52, 9.05, 10.42], [0.0, 10.85, 10.84], [0.96, 12.58, 11.13], [2.63, 8.0, 11.45], [1.66, 10.16, 11.71], [2.63, 11.88, 11.98], [0.69, 6.96, 12.36], [4.29, 10.97, 12.6], [3.59, 8.09, 13.6], [1.93, 12.1, 13.83], [5.25, 7.17, 14.22], [0.97, 8.9, 14.49], [5.25, 11.06, 14.78], [4.29, 13.23, 15.07], [2.63, 8.2, 15.34], [3.32, 10.02, 15.72], [4.29, 7.28, 15.96], [0.97, 11.15, 16.96], [1.93, 8.41, 17.2], [2.63, 10.24, 17.58], [3.59, 11.96, 17.85], [5.25, 7.37, 18.14], [4.29, 9.54, 18.43], [0.0, 11.26, 18.7], [0.69, 13.09, 19.09], [1.66, 10.35, 19.32], [0.97, 7.46, 20.32], [4.56, 11.48, 20.56], [5.25, 13.3, 20.92], [3.58, 8.29, 21.26], [2.66, 10.46, 21.53], [1.64, 12.59, 21.8], [5.25, 7.59, 22.07], [0.73, 9.42, 22.51], [4.26, 13.35, 22.64], [3.71, 10.53, 24.01], [4.61, 7.78, 23.97], [0.15, 9.56, 24.41], [1.07, 11.32, 24.78], [2.61, 6.6, 24.69], [1.81, 8.82, 25.2], [2.73, 10.61, 25.77], [3.96, 12.35, 26.21], [4.6, 9.63, 26.32], [2.49, 6.68, 37.88], [3.81, 7.42, 35.48], [2.5, 6.68, 33.16], [3.91, 7.53, 30.84], [3.13, 6.37, 28.47], [3.8, 8.93, 37.88], [5.12, 9.68, 35.48], [3.82, 8.93, 33.16], [0.06, 9.74, 30.11], [4.41, 8.48, 27.96], [5.12, 6.68, 37.88], [1.18, 7.42, 35.48], [5.13, 6.68, 33.16], [1.24, 7.46, 30.98], [0.53, 6.37, 27.61], [1.18, 8.93, 37.88], [2.49, 9.68, 35.48], [1.19, 8.93, 33.16], [2.71, 9.76, 30.78], [1.74, 8.44, 28.56], [2.49, 11.18, 37.88], [3.81, 11.93, 35.48], [2.5, 11.18, 33.16], [3.94, 11.98, 30.08], [2.17, 10.96, 28.49], [3.8, 13.43, 37.88], [5.12, 0.67, 35.48], [3.82, 13.43, 33.16], [5.06, 0.64, 30.9], [3.58, 13.38, 27.82], [5.12, 11.18, 37.88], [1.18, 11.93, 35.48], [5.13, 11.18, 33.16], [1.19, 11.9, 30.98], [0.07, 11.36, 27.25], [1.18, 13.43, 37.88], [2.49, 0.67, 35.48], [1.19, 13.43, 33.16], [2.49, 0.65, 30.89], [1.12, 13.29, 28.65], [2.49, 2.18, 37.88], [3.81, 2.92, 35.48], [2.5, 2.17, 33.16], [3.68, 2.94, 30.53], [2.42, 2.03, 27.82], [3.8, 4.43, 37.88], [5.12, 5.17, 35.48], [3.82, 4.42, 33.16], [5.12, 5.35, 30.23], [4.15, 4.14, 28.07], [5.12, 2.18, 37.88], [1.18, 2.92, 35.48], [5.13, 2.17, 33.16], [1.07, 2.94, 30.89], [5.06, 1.89, 28.53], [1.18, 4.43, 37.88], [2.49, 5.17, 35.48], [1.19, 4.42, 33.16], [2.55, 5.23, 30.99], [1.66, 4.26, 28.75]], "relaxed_positions_A": [[3.7, 1.98, 6.92], [1.98, 5.96, 7.06], [5.18, 0.88, 7.65], [0.95, 2.65, 7.68], [0.15, 4.92, 8.05], [1.72, 0.29, 8.29], [2.63, 2.08, 8.56], [3.33, 3.91, 8.99], [4.25, 1.15, 9.35], [0.97, 5.02, 10.23], [1.9, 2.29, 10.42], [2.63, 4.1, 10.84], [3.59, 5.83, 11.13], [0.01, 1.25, 11.45], [4.29, 3.4, 11.71], [0.0, 5.13, 11.98], [3.32, 0.21, 12.36], [1.66, 4.22, 12.6], [0.97, 1.33, 13.6], [4.56, 5.35, 13.83], [2.63, 0.42, 14.22], [3.59, 2.14, 14.49], [2.63, 4.31, 14.78], [1.66, 6.47, 15.07], [0.0, 1.44, 15.34], [0.69, 3.27, 15.72], [1.66, 0.53, 15.96], [3.59, 4.4, 16.96], [4.56, 1.66, 17.2], [5.25, 3.49, 17.58], [0.97, 5.21, 17.85], [2.63, 0.62, 18.14], [1.66, 2.79, 18.43], [2.63, 4.51, 18.7], [3.32, 6.34, 19.09], [4.29, 3.6, 19.32], [3.59, 0.71, 20.32], [1.93, 4.72, 20.56], [2.62, 6.56, 20.93], [0.94, 1.52, 21.23], [0.02, 3.71, 21.61], [4.27, 5.88, 21.82], [2.62, 0.83, 22.04], [3.3, 2.64, 22.43], [1.64, 6.64, 22.65], [1.0, 3.73, 23.84], [2.0, 0.97, 23.91], [2.69, 2.82, 24.34], [3.63, 4.54, 24.59], [0.02, 13.48, 24.65], [4.34, 2.06, 25.09], [0.03, 3.89, 25.63], [0.87, 5.71, 25.85], [1.76, 2.72, 26.08], [1.07, 8.73, 6.92], [4.61, 12.71, 7.06], [2.56, 7.63, 7.65], [3.57, 9.4, 7.68], [2.78, 11.68, 8.05], [4.35, 7.04, 8.29], [0.01, 8.83, 8.56], [0.7, 10.66, 8.99], [1.62, 7.9, 9.35], [3.59, 11.77, 10.23], [4.52, 9.05, 10.42], [0.0, 10.85, 10.84], [0.96, 12.58, 11.13], [2.63, 8.0, 11.45], [1.66, 10.16, 11.71], [2.63, 11.88, 11.98], [0.69, 6.96, 12.36], [4.29, 10.97, 12.6], [3.59, 8.09, 13.6], [1.93, 12.1, 13.83], [5.25, 7.17, 14.22], [0.97, 8.9, 14.49], [5.25, 11.06, 14.78], [4.29, 13.23, 15.07], [2.63, 8.2, 15.34], [3.32, 10.02, 15.72], [4.29, 7.28, 15.96], [0.97, 11.15, 16.96], [1.93, 8.41, 17.2], [2.63, 10.24, 17.58], [3.59, 11.96, 17.85], [5.25, 7.37, 18.14], [4.29, 9.54, 18.43], [0.0, 11.26, 18.7], [0.69, 13.09, 19.09], [1.66, 10.35, 19.32], [0.97, 7.46, 20.32], [4.56, 11.48, 20.56], [5.25, 13.3, 20.92], [3.58, 8.29, 21.24], [2.67, 10.47, 21.6], [1.65, 12.6, 21.79], [5.25, 7.6, 22.07], [0.71, 9.41, 22.47], [4.26, 13.35, 22.63], [3.71, 10.54, 23.96], [4.61, 7.79, 23.95], [0.14, 9.58, 24.39], [1.08, 11.32, 24.65], [2.61, 6.63, 24.7], [1.8, 8.83, 25.15], [2.72, 10.65, 25.71], [4.0, 12.37, 26.19], [4.59, 9.63, 26.27], [2.57, 6.61, 37.9], [3.88, 7.36, 35.5], [2.58, 6.61, 33.18], [3.97, 7.46, 30.87], [3.11, 6.37, 28.51], [3.88, 8.86, 37.9], [5.2, 9.61, 35.5], [3.89, 8.86, 33.18], [0.09, 9.66, 30.2], [4.37, 8.49, 27.95], [5.19, 6.61, 37.9], [1.26, 7.36, 35.5], [5.2, 6.61, 33.18], [1.31, 7.39, 30.93], [0.51, 6.37, 27.61], [1.25, 8.86, 37.9], [2.57, 9.61, 35.5], [1.26, 8.86, 33.18], [2.73, 9.68, 30.76], [1.7, 8.46, 28.49], [2.57, 11.11, 37.9], [3.88, 11.86, 35.5], [2.58, 11.11, 33.18], [4.01, 11.89, 30.08], [2.2, 10.95, 28.48], [3.88, 13.36, 37.9], [5.2, 0.61, 35.5], [3.89, 13.36, 33.18], [5.13, 0.56, 30.87], [3.58, 13.37, 27.83], [5.19, 11.11, 37.9], [1.26, 11.86, 35.5], [5.2, 11.11, 33.18], [1.26, 11.83, 30.95], [-0.01, 11.31, 27.38], [1.25, 13.36, 37.9], [2.57, 0.61, 35.5], [1.26, 13.36, 33.18], [2.57, 0.58, 30.85], [1.12, 13.3, 28.6], [2.57, 2.11, 37.9], [3.88, 2.86, 35.5], [2.58, 2.11, 33.18], [3.79, 2.89, 30.69], [2.41, 2.04, 27.83], [3.88, 4.36, 37.9], [5.2, 5.11, 35.5], [3.89, 4.36, 33.18], [5.15, 5.22, 30.4], [4.16, 4.16, 28.09], [5.19, 2.11, 37.9], [1.26, 2.86, 35.5], [5.2, 2.11, 33.18], [1.17, 2.83, 30.84], [5.04, 1.89, 28.55], [1.25, 4.36, 37.9], [2.57, 5.11, 35.5], [1.26, 4.36, 33.18], [2.59, 5.17, 30.98], [1.6, 4.25, 28.74]], "largest_force_eV_per_A": 0.067}, "notes_on_the_results": {"known_limit": "Against measurements of liquid metals on crystals with a gap, this method's works of separation did worse than predicting no change. They are those of ideal, clean faces, and can be many times the measured ones, above all on diamond, SiC and nitrides. "}, "run_times": ["structure search with the learned potential PET-MAD and D3 (168 atoms): 531 s on 16 vCPUs (AMD EPYC).", "r²SCAN+rVV10 potentials and edges of a bulk crystal in our DFT code (9 atoms): 4 s on 16 vCPUs (AMD EPYC).", "HSE06 band edges of a bulk crystal in our DFT code (9 atoms): 10 s on 16 vCPUs (AMD EPYC).", "r²SCAN+rVV10 relaxation of a slab in our DFT code, 3 runs (60 to 168 atoms): 84 to 623 s each on 16 vCPUs (AMD EPYC, Intel Xeon).", "r²SCAN+rVV10 single point of a slab in our DFT code (168 atoms): 318 s on 60 vCPUs (Intel Xeon).", "r²SCAN+rVV10 single point of a slab in our DFT code, 2 runs (60 to 108 atoms): 57 to 240 s each on 16 vCPUs (AMD EPYC, Intel Xeon)."]}